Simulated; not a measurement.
{"series": "Adsorption of CO on amorphous Al₂O₃", "what_changes": "how the surface is ended", "about": "These values are gathered from the members' own records, and the series may have further members that aren't given here. A pair of members is compared in the methods that have both. The methods disagree on it if two put it in opposite orders, each by more than any stated margin, and it's otherwise too close to tell if one is within that margin. Signs are counted likewise. A percentage is null where the mean size is within the margin. Agreement between methods doesn't show that they're right.", "quantities": [{"quantity": "adsorption energy, in eV", "methods_and_checks": ["Plane-wave PAW DFT, with one adsorbate in a periodic slab's cell. A learned potential proposed the poses, r²SCAN+rVV10 relaxed the best, and the other functionals took its lowest structure, which they relaxed again on metals and left as it was elsewhere, so another form may be lower in them. Each value is for the lowest structure found in which the adsorbate stays whole, counted from the clean slab and the free adsorbate, and is negative for binding. A member that reacted in every start, or in effect in its lowest structure, is missing. Reactions weren't searched for and no barrier was calculated, so a member with no remark on a lower product may be only metastable too. Members can also differ in their cell, as each one's coverage shows, and unlike surfaces in their slab's thickness and in how fully they're ended."], "members": [{"member": "bare amorphous Al₂O₃", "note": "0.9 per nm²; C bonded to the surface's Al at 2.14 Å; its class is unchecked against measurements. ", "rev-vdW-DF2": -0.6, "RPBE-D3": -0.55, "HSE06-D3": -0.6, "ωB97M-V": -0.48}, {"member": "amorphous Al₂O₃ with 7.2 F per nm²", "note": "0.9 per nm²; C bonded to the surface's Al at 2.22 Å; counted from a metastable form of the clean slab; its class is unchecked against measurements", "r²SCAN+rVV10": -0.62, "rev-vdW-DF2": -0.56, "RPBE-D3": -0.52, "HSE06-D3": -0.6, "ωB97M-V": -0.54}, {"member": "amorphous Al₂O₃ with 7.2 OH per nm²", "note": "0.9 per nm²; C bonded to the surface's Al at 2.26 Å; counted from a metastable form of the clean slab; its class is unchecked against measurements", "r²SCAN+rVV10": -0.4, "rev-vdW-DF2": -0.35, "RPBE-D3": -0.31, "HSE06-D3": -0.37, "ωB97M-V": -0.33}]}]}